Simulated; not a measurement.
{"material": "P-4m2 AlInAs₂(001) [zincblende (100)] on P4/nmm SnO(001)", "family": "junctions of semiconductors and insulators", "design": {"substrate": "SnO", "film": "AlInAs2", "fit": 1}, "method": "One abrupt interface between two stoichiometric slabs in vacuum, at 0 K, with the film strained to the substrate. Indices are on the axes of each space group's standard setting. Each crystal was relaxed beforehand in r²SCAN+rVV10 in VASP. The learned potential PET-MAD ranked its faces and endings, and with D3 chose the arrangement, and but for magnetic metals and some other magnets set the film's thinning and inner displacements and each slab's far face, which DFT holds as they are. r²SCAN+rVV10 in our DFT code (PAW, 480 eV, dipole correction) relaxed up to 6 Å on each side of the interface, and the same atoms of each slab alone, for up to three pairs of endings. The values are those of the pair with the highest work of separation less the cost of its two cuts, which is the potential's less what the bare slabs gain in DFT. Band edges are those of the unstrained bulk crystals in HSE06, plus any spin–orbit shift from r²SCAN in VASP, lined up by the atoms' potentials in each slab's middle, and followed to the interface along any field there.", "check_against_measurements": {"summary": "The valence offsets were compared with published measurements on 103 pairs, whatever face was measured, and the conduction offsets on 40, many of them derived from measured gaps. They were 0.91 and 0.93 eV off (root mean square). Half of the valence offsets were within 0.38 eV, but 19 missed by over 1 eV, and the worst by 3.9 eV. Sorted afterwards, those with a face that is said to be made neutral by a partly filled plane, or with a warning of a field, did no better than predicting no change, and those with a gap of over 6 eV were about 1.2 eV off. The work and the dipole are unchecked. About a fifth of the library was added after this comparison: most of its magnets, ordered alloys and semimetals, every crystal of over 24 atoms, and those with Pr, Nd or a noble gas.", "properties": {"valence offset": {"bar": "missed, with a mean error in a change of 0.92 eV, against a bar of 0.35 and 1.76 for predicting no change", "least_change_taken_as_resolved": "0.95 eV"}, "conduction offset": {"bar": "missed, with a mean error in a change of 0.70 eV, against a bar of 0.35 and 1.42 for predicting no change", "least_change_taken_as_resolved": "0.95 eV"}}}, "warnings": ["Under this face, AlInAs₂'s ordered cell has planes with unlike shares of In and Al, where a random alloy's are alike. So its bare levels and the values belong to this ordering and ending, and needn't be the alloy's.", "AlInAs₂ is a small ordered cell, which stands for a crystal whose mixed atoms are usually disordered. Its gap and band edges may differ from a random one's by a few tenths of an eV.", "Nothing tests how far the two crystals would react in time, or whether this interface could be grown. Other faces, endings or oxygen contents can give very different values."], "caution": "Some of these results are doubtful; see the notes after them.", "substrate": {"formula": "SnO", "space_group": "P4/nmm", "lattice_lengths_A": [3.797, 3.797, 4.771], "face": "(001)", "cells_in_the_ending": 1, "outer_planes_before_relaxing": "Sn, O₂ at 1.2 Å, Sn at 2.3 Å", "on_the_relaxed_bare_face": "each element's outermost atom lies at a depth of 0.0 Å for Sn and 1.2 Å for O", "hse06_gap_eV": 0.24, "r2scan_rvv10_gap_without_spin_orbit_coupling_eV": -0.01, "spin_orbit_coupling_included": true, "bare_ionisation_energy_eV": 4.37, "bare_electron_affinity_eV": 4.12}, "film": {"formula": "AlInAs2", "space_group": "P-4m2", "lattice_lengths_A": [4.14, 4.14, 5.898], "face": "(001)", "cells_in_the_ending": 2, "outer_planes_before_relaxing": "In, As₂ at 1.6 Å, Al₂ at 2.9 Å", "on_the_relaxed_bare_face": "each element's outermost atom lies at a depth of 0.0 Å for In, 0.2 Å for As and 1.6 Å for Al", "note": "The lattice lengths are the unstrained crystal's, and the bare levels the strained film's.", "hse06_gap_eV": 1.4, "r2scan_rvv10_gap_without_spin_orbit_coupling_eV": 1.22, "spin_orbit_coupling_included": true, "bare_ionisation_energy_eV": 5.07, "bare_electron_affinity_eV": 3.67}, "fit": "4 cells of AlInAs₂(001) on 5 of SnO(001), with [010] along [120], in 72.1 Å² and 164 atoms; the film is strained by +2.5% and +2.5% in the plane and −2.9% along its normal", "values": {"valence_offset_eV": -0.2, "conduction_offset_eV": 0.95, "work_of_separation_J_per_m2": 0.26, "shortest_distance_across_A": 3.4, "interface_dipole_eV": 0.5, "alignment": "straddling (type I), with the lower conduction edge in SnO and the higher valence edge in SnO"}, "standard_errors": {}, "definitions": {"valence_offset_eV": "The film's valence edge less the substrate's.", "conduction_offset_eV": "The film's conduction edge less the substrate's.", "work_of_separation_J_per_m2": "The energy to part the interface into two relaxed slabs, with the film still strained.", "shortest_distance_across_A": "The shortest distance between an atom of the substrate and one of the film.", "interface_dipole_eV": "How far joining raises the film's levels against the substrate's, from where a common vacuum level puts them."}, "search": ["the learned potential PET-MAD, with D3's dispersion, relaxed 32 placings, and has a work of separation of 0.25 J/m² for this one", "SnO ends, before relaxing and in one cell of its face, in Sn, O₂ at 1.2 Å, Sn at 2.3 Å", "AlInAs₂(001) is made neutral by a partly filled outer plane, and ends, before relaxing and in 2 cells of its face, in In, As₂ at 1.6 Å, Al₂ at 2.9 Å", "AlInAs₂'s indices are on its ordered cell's axes, and its (001) is the (100) face of its parent zincblende"], "other_endings": [], "bonding": "shortest distance across 3.40 Å (In–Sn, the film's atom first); contacts within 1.17 times their covalent radii and 0.7 Å of both atoms' shortest: none", "structure": {"cell_A": [[3.797, 7.594, 0.0], [-7.594, 3.797, 0.0], [0.0, 0.0, 60.48]], "symbols": "Sn O O Sn Sn O O Sn Sn O O Sn Sn O O Sn Sn O O Sn Sn O O Sn Sn O O Sn Sn O O Sn Sn O O Sn Sn O O Sn Sn O O Sn Sn O O Sn Sn O O Sn Sn O O Sn Sn O O Sn Sn O O Sn Sn O O Sn Sn O O Sn Sn O O Sn Sn O O Sn Sn O O Sn Sn O O Sn Sn O O Sn Sn O O Sn Sn O O Sn In As As Al Al As As In In As As Al Al As As In In As As Al Al As As In In As As Al Al As As In In As As Al Al As As In In As As Al Al As As In In As As Al Al As As In In As As Al Al As As In", "substrate_atoms": 100, "positions_from_the_learned_potential_A": [[-3.8, 5.7, 7.6], [-3.8, 3.8, 8.76], [-1.9, 5.7, 8.76], [-1.9, 3.8, 9.91], [-3.8, 5.7, 12.5], [-3.8, 3.8, 13.65], [-1.9, 5.7, 13.65], [-1.9, 3.8, 14.81], [-3.8, 5.7, 17.27], [-3.8, 3.8, 18.43], [-1.9, 5.7, 18.43], [-1.9, 3.8, 19.58], [-3.8, 5.7, 22.04], [-3.8, 3.8, 23.2], [-1.9, 5.7, 23.2], [-1.9, 3.8, 24.35], [-3.76, 5.73, 27.05], [-3.69, 3.81, 28.09], [-1.88, 5.8, 28.22], [-1.87, 3.8, 29.37], [-3.8, 9.5, 7.6], [-3.8, 7.6, 8.76], [-1.9, 9.5, 8.76], [-1.9, 7.6, 9.91], [-3.8, 9.49, 12.5], [-3.8, 7.59, 13.65], [-1.9, 9.49, 13.65], [-1.9, 7.59, 14.81], [-3.8, 9.49, 17.27], [-3.8, 7.59, 18.43], [-1.9, 9.49, 18.43], [-1.9, 7.59, 19.58], [-3.8, 9.49, 22.04], [-3.8, 7.59, 23.2], [-1.9, 9.49, 23.2], [-1.9, 7.59, 24.35], [-3.82, 9.49, 27.1], [-3.8, 7.65, 28.33], [-1.84, 9.51, 28.11], [-1.84, 7.67, 29.28], [-0.0, 1.9, 7.6], [-0.01, 0.0, 8.76], [-5.7, 5.7, 8.76], [-5.7, 3.8, 9.91], [-0.0, 1.9, 12.5], [0.0, 0.0, 13.65], [-5.7, 5.7, 13.65], [-5.7, 3.8, 14.81], [-0.0, 1.9, 17.27], [0.0, 0.0, 18.43], [-5.7, 5.7, 18.43], [-5.7, 3.8, 19.58], [-0.0, 1.9, 22.04], [0.0, 0.0, 23.2], [-5.7, 5.7, 23.2], [-5.7, 3.8, 24.35], [-0.03, 1.82, 27.05], [-3.82, 11.31, 28.35], [-5.7, 5.66, 28.13], [-5.6, 3.78, 29.34], [-0.0, 5.7, 7.6], [-0.01, 3.8, 8.76], [1.89, 5.7, 8.76], [1.89, 3.8, 9.91], [-0.0, 5.7, 12.5], [-0.0, 3.8, 13.65], [1.9, 5.7, 13.65], [1.9, 3.8, 14.81], [-0.0, 5.7, 17.27], [-0.0, 3.8, 18.43], [1.9, 5.7, 18.43], [1.9, 3.8, 19.58], [-0.0, 5.7, 22.04], [-0.0, 3.8, 23.2], [1.9, 5.7, 23.2], [1.9, 3.8, 24.35], [-0.04, 5.7, 26.98], [-0.06, 3.76, 28.03], [1.82, 5.67, 28.21], [1.78, 3.76, 29.33], [-3.8, 1.9, 7.6], [-0.01, 7.6, 8.76], [-1.9, 1.9, 8.76], [1.89, 7.6, 9.91], [-0.0, 9.49, 12.5], [-0.0, 7.59, 13.65], [-1.9, 1.9, 13.65], [1.9, 7.59, 14.81], [-0.0, 9.49, 17.27], [-0.0, 7.59, 18.43], [-1.9, 1.9, 18.43], [1.9, 7.59, 19.58], [-0.0, 9.49, 22.04], [-0.0, 7.59, 23.2], [-1.9, 1.9, 23.2], [1.9, 7.59, 24.35], [-3.72, 1.91, 26.98], [0.02, 7.61, 28.11], [-1.88, 1.8, 28.26], [1.83, 7.54, 29.34], [-1.91, 4.01, 52.88], [-4.12, 5.12, 52.71], [0.31, 2.91, 52.71], [-0.95, 1.16, 51.32], [-4.75, 3.07, 51.32], [-6.65, 4.0, 49.99], [-4.74, 7.82, 49.99], [-1.91, 4.02, 48.43], [-5.7, 5.91, 48.43], [-3.81, 4.96, 46.88], [-0.01, 3.06, 46.88], [-0.96, 1.17, 45.57], [-4.75, 3.06, 45.57], [-6.65, 4.02, 44.26], [-4.76, 7.81, 44.26], [-1.91, 4.02, 42.7], [-5.7, 5.91, 42.7], [-3.81, 4.96, 41.15], [-0.01, 3.06, 41.15], [-0.96, 1.17, 39.84], [-4.75, 3.06, 39.84], [-6.65, 4.02, 38.53], [-4.76, 7.81, 38.53], [-1.91, 4.02, 36.97], [-5.7, 5.91, 36.97], [-3.82, 4.96, 35.39], [0.0, 3.07, 35.4], [-1.08, 1.2, 34.1], [-4.8, 3.02, 34.09], [-6.9, 3.75, 32.77], [-4.51, 8.12, 32.75], [-5.71, 5.94, 32.65], [-3.81, 9.7, 52.88], [1.58, 7.02, 52.71], [-1.59, 8.61, 52.71], [-2.85, 6.86, 51.32], [0.95, 4.97, 51.32], [-0.96, 5.9, 49.99], [-2.84, 2.13, 49.99], [-3.81, 9.71, 48.43], [-0.01, 7.81, 48.43], [1.89, 6.86, 46.88], [-1.91, 8.76, 46.88], [-2.86, 6.86, 45.57], [0.94, 4.96, 45.57], [-0.96, 5.91, 44.26], [-2.86, 2.12, 44.26], [-3.81, 9.71, 42.7], [-0.01, 7.81, 42.7], [1.89, 6.86, 41.15], [-1.91, 8.76, 41.15], [-2.86, 6.86, 39.84], [0.94, 4.96, 39.84], [-0.96, 5.91, 38.53], [-2.86, 2.12, 38.53], [-3.81, 9.71, 36.97], [-0.01, 7.81, 36.97], [1.88, 6.88, 35.45], [-1.9, 8.75, 35.45], [-2.75, 6.84, 34.09], [0.98, 5.01, 34.1], [-1.01, 5.59, 32.72], [-2.82, 2.4, 32.7], [0.01, 7.77, 31.86]], "relaxed_positions_A": [[-3.8, 5.7, 7.6], [-3.8, 3.8, 8.76], [-1.9, 5.7, 8.76], [-1.9, 3.8, 9.91], [-3.8, 5.7, 12.5], [-3.8, 3.8, 13.65], [-1.9, 5.7, 13.65], [-1.9, 3.8, 14.81], [-3.8, 5.7, 17.27], [-3.8, 3.8, 18.43], [-1.9, 5.7, 18.43], [-1.9, 3.8, 19.58], [-3.8, 5.7, 22.04], [-3.8, 3.8, 23.2], [-1.9, 5.7, 23.2], [-1.9, 3.8, 24.35], [-3.78, 5.73, 26.84], [-3.73, 3.81, 27.89], [-1.9, 5.78, 28.02], [-1.9, 3.81, 29.16], [-3.8, 9.5, 7.6], [-3.8, 7.6, 8.76], [-1.9, 9.5, 8.76], [-1.9, 7.6, 9.91], [-3.8, 9.49, 12.5], [-3.8, 7.59, 13.65], [-1.9, 9.49, 13.65], [-1.9, 7.59, 14.81], [-3.8, 9.49, 17.27], [-3.8, 7.59, 18.43], [-1.9, 9.49, 18.43], [-1.9, 7.59, 19.58], [-3.8, 9.49, 22.04], [-3.8, 7.59, 23.2], [-1.9, 9.49, 23.2], [-1.9, 7.59, 24.35], [-3.83, 9.5, 26.88], [-3.82, 7.64, 28.08], [-1.87, 9.51, 27.93], [-1.87, 7.66, 29.13], [-0.0, 1.9, 7.6], [-0.01, 0.0, 8.76], [-5.7, 5.7, 8.76], [-5.7, 3.8, 9.91], [0.0, 1.9, 12.5], [0.0, 0.0, 13.65], [-5.7, 5.7, 13.65], [-5.7, 3.8, 14.81], [0.0, 1.9, 17.27], [0.0, 0.0, 18.43], [-5.7, 5.7, 18.43], [-5.7, 3.8, 19.58], [0.0, 1.9, 22.04], [0.0, 0.0, 23.2], [-5.7, 5.7, 23.2], [-5.7, 3.8, 24.35], [-0.04, 1.84, 26.84], [-3.83, 11.34, 28.1], [-5.71, 5.67, 27.92], [-5.62, 3.79, 29.12], [-0.0, 5.7, 7.6], [-0.01, 3.8, 8.76], [1.89, 5.7, 8.76], [1.89, 3.8, 9.91], [0.0, 5.7, 12.5], [0.0, 3.8, 13.65], [1.9, 5.7, 13.65], [1.9, 3.8, 14.81], [0.0, 5.7, 17.27], [0.0, 3.8, 18.43], [1.9, 5.7, 18.43], [1.9, 3.8, 19.58], [0.0, 5.7, 22.04], [0.0, 3.8, 23.2], [1.9, 5.7, 23.2], [1.9, 3.8, 24.35], [-0.04, 5.71, 26.82], [-0.06, 3.77, 27.88], [1.83, 5.68, 28.01], [1.8, 3.76, 29.12], [-3.8, 1.9, 7.6], [-0.01, 7.6, 8.76], [-1.9, 1.9, 8.76], [1.89, 7.6, 9.91], [0.0, 9.49, 12.5], [0.0, 7.59, 13.65], [-1.9, 1.9, 13.65], [1.9, 7.59, 14.81], [0.0, 9.49, 17.27], [0.0, 7.59, 18.43], [-1.9, 1.9, 18.43], [1.9, 7.59, 19.58], [0.0, 9.49, 22.04], [0.0, 7.59, 23.2], [-1.9, 1.9, 23.2], [1.9, 7.59, 24.35], [-3.76, 1.9, 26.8], [0.0, 7.61, 27.95], [-1.9, 1.83, 28.04], [1.84, 7.56, 29.16], [-1.91, 4.01, 52.89], [-4.12, 5.13, 52.72], [0.31, 2.91, 52.72], [-0.95, 1.17, 51.33], [-4.75, 3.07, 51.33], [-6.65, 4.0, 50.0], [-4.74, 7.83, 50.0], [-1.9, 4.02, 48.44], [-5.7, 5.92, 48.44], [-3.8, 4.97, 46.89], [-0.01, 3.07, 46.89], [-0.96, 1.17, 45.58], [-4.75, 3.07, 45.58], [-6.65, 4.02, 44.27], [-4.75, 7.81, 44.27], [-1.9, 4.02, 42.71], [-5.7, 5.92, 42.71], [-3.8, 4.97, 41.16], [-0.01, 3.07, 41.16], [-0.96, 1.17, 39.85], [-4.75, 3.07, 39.85], [-6.65, 4.02, 38.54], [-4.75, 7.81, 38.54], [-1.9, 4.02, 36.99], [-5.7, 5.92, 36.99], [-3.81, 4.97, 35.4], [0.0, 3.06, 35.41], [-1.02, 1.17, 34.08], [-4.78, 3.05, 34.07], [-6.87, 3.73, 32.7], [-4.52, 8.15, 32.73], [-5.72, 5.95, 32.51], [-3.81, 9.71, 52.89], [1.58, 7.02, 52.72], [-1.59, 8.61, 52.72], [-2.85, 6.86, 51.33], [0.95, 4.97, 51.33], [-0.96, 5.9, 50.0], [-2.84, 2.13, 50.0], [-3.8, 9.71, 48.44], [-0.01, 7.81, 48.44], [1.89, 6.86, 46.89], [-1.91, 8.76, 46.89], [-2.85, 6.86, 45.58], [0.94, 4.96, 45.58], [-0.96, 5.92, 44.27], [-2.85, 2.12, 44.27], [-3.8, 9.71, 42.71], [-0.01, 7.81, 42.71], [1.89, 6.86, 41.16], [-1.91, 8.76, 41.16], [-2.85, 6.86, 39.85], [0.94, 4.96, 39.85], [-0.96, 5.92, 38.54], [-2.85, 2.12, 38.54], [-3.8, 9.71, 36.99], [-0.01, 7.81, 36.99], [1.88, 6.87, 35.44], [-1.88, 8.77, 35.44], [-2.79, 6.87, 34.09], [0.96, 4.99, 34.09], [-1.05, 5.58, 32.68], [-2.76, 2.42, 32.66], [0.03, 7.78, 32.02]], "largest_force_eV_per_A": 0.077}, "notes_on_the_results": {"warnings": ["r²SCAN all but closes SnO's gap, so its edges are less sure.", "AlInAs₂'s bare levels, and so the dipole, are those of its partly filled plane, and may be far from a real surface's. So may the line-up, where the crystals hardly bond.", "The joined cell has rearranged, moving an atom of In in AlInAs₂ by 1.3 Å, and another search could end elsewhere."]}, "run_times": ["structure search with the learned potential PET-MAD and D3 (164 atoms): 232 s on 16 vCPUs (Intel Xeon).", "r²SCAN+rVV10 potentials and edges of a bulk crystal in our DFT code, 2 runs (4 atoms): 4 to 7 s each on 16 vCPUs (AMD EPYC, Intel Xeon).", "HSE06 band edges of a bulk crystal in our DFT code, 2 runs (4 atoms): 7 to 8 s each on 16 vCPUs (AMD EPYC).", "r²SCAN+rVV10 relaxation of a slab in our DFT code, 3 runs (64 to 164 atoms): 45 to 406 s each on 16 vCPUs (AMD EPYC).", "r²SCAN+rVV10 single point of a slab in our DFT code (164 atoms): 277 s on 60 vCPUs (Intel Xeon).", "r²SCAN+rVV10 single point of a slab in our DFT code, 2 runs (64 to 100 atoms): 87 to 97 s each on 16 vCPUs (AMD EPYC)."]}